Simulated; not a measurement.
{"formula": "YRhTeO6", "space_group": "P-31c", "property": "elastic stiffness", "method": {"name": "r²SCAN, from the stresses under strains of about 1% with the atoms relaxed, at 0 K", "program": "dft", "known_error": "In our tests of r²SCAN on semiconductors and insulators without moments, the bulk modulus was typically 6% from the measured one (167 crystals), and the shear modulus 4%, mostly too high (57)."}, "notes": ["The constants are the independent ones, in Voigt's notation, with x along a and y in the plane of a and b.", "The first three moduli are a polycrystal's, as Hill's means of Reuss's and Voigt's bounds, and they give the sound speeds and the Debye temperature. The hydrostatic bulk modulus is a single crystal's, in the limit of zero pressure. The minimum conductivity is Cahill's estimate of what vibrations alone would carry in the same solid fully disordered, at high temperature, and isn't the crystal's.", "An elastically stable crystal can still have unstable vibrations.", "The values leave out spin–orbit coupling.", "The remaining notes are on the crystal's structure and ground state.", "In our tests on compounds of Rh, Ir, Pd, Pt or Au with oxygen or a halogen, the gap in r²SCAN was typically 30 to 50% narrower than HSE06's, which may itself be too wide."], "structure": {"cell": {"a": 5.188, "c": 9.68}, "sites": [["Y", "2b", 0, 0, 0], ["Rh", "2c", "1/3", "2/3", 0.25], ["Te", "2d", "2/3", "1/3", 0.25], ["O", "12i", 0.0137, 0.3637, 0.6392]], "relaxed_in": "r²SCAN", "starting_structure": "a guess, made by putting other elements into another crystal's structure, and relaxing or resizing it with learned potentials"}, "values": {"bulk_modulus_GPa": 164, "shear_modulus_GPa": 74.3, "young_modulus_GPa": 194, "poisson_ratio": 0.3, "elastically_stable": true, "elastic_constants_GPa": {"C11": 300, "C12": 148, "C13": 114, "C33": 185, "C44": 85.4, "C15": 14.9}, "density_g_per_cm3": 6.11, "hydrostatic_bulk_modulus_GPa": 157, "bulk_modulus_bounds_GPa": [157, 171], "shear_modulus_bounds_GPa": [71.9, 76.6], "universal_anisotropy_index": 0.42, "bulk_over_shear_modulus": 2.21, "young_moduli_along_x_y_z_GPa": [199, 199, 126], "linear_compressibilities_along_x_y_z_per_TPa": [1.25, 1.25, 3.88], "longitudinal_sound_speed_km_per_s": 6.56, "transverse_sound_speed_km_per_s": 3.49, "mean_sound_speed_km_per_s": 3.89, "debye_temperature_K": 499, "minimum_lattice_thermal_conductivity_W_per_m_K": 1.4}, "ground_state": {"method": "r²SCAN", "program": "dft", "energy_above_hull_meV_per_atom": 0, "magnetic_order": "none"}, "run_times": {"this_property": ["r²SCAN relaxation in a fixed cell for the elastic constants, 5 runs (18 atoms, 108 k-points): from 7 s (1 step) to 18 s (5 steps) on 16 vCPUs (AMD EPYC), summing to 65 s."]}}